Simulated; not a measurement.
{"formula": "Na5AgSi2S7", "space_group": "C2/c", "property": "orbital make-up of the electronic states", "method": {"name": "r²SCAN, with Löwdin's projections of the states", "program": "our DFT code", "known_error": "In our tests on 61 crystals, our DFT code and VASP agreed within 0.05 eV on a centre and 1 point on a share nine times in ten, but another choice of orbitals often changes a share by 10 to 60% of itself, and typically moves a centre by 0.1 eV, or by 0.3 for an early metal's d and 0.7 for a metal's p."}, "notes": ["Our DFT code projects the states on free atoms' orbitals, made orthogonal by Löwdin's method, and our own script averages over energy, so counts and shares are approximate.", "A shell's centre is the mean energy of the middle 80% of its filled states, over all its element's atoms, and its marks are the means around their 10% and 90% points. Its count includes its share of the bonds, so a formally empty shell has one too.", "Energies are from the valence-band top, and states are counted down to −12 eV, or −17 for Si 3p and S 3p. A shell may have gaps between its marks, so its centre is a mean and needn't be a level. Weight in a distant band can pull a mark far out, and the centre too.", "The shares of the highest filled and the lowest empty state are means over any states that are degenerate with them. Those within 0.3 eV can differ, since a flatter band nearby can outweigh that state.", "The remaining notes are on the crystal's structure and ground state.", "r²SCAN puts Cu's and Ag's filled d levels too high, so such a compound's gap is typically 0.6 to 1.1 eV too narrow, and can close."], "caution": "Some of these results are doubtful; see the notes after them.", "structure": {"cell": {"a": 9.081, "b": 10.108, "c": 14.634, "beta": 103.98}, "sites": [["Na", "4a", 0, 0, 0], ["Na", "8f", 0.1213, 0.3546, 0.0828], ["Na", "8f", 0.2467, 0.2213, 0.3604], ["Ag", "4e", 0, 0.9135, 0.25], ["Si", "8f", 0.1581, 0.4249, 0.8589], ["S", "4e", 0, 0.4621, 0.25], ["S", "8f", 0.066, 0.2446, 0.8923], ["S", "8f", 0.1388, 0.1091, 0.1841], ["S", "8f", 0.1937, 0.4362, 0.4704]], "relaxed_in": "r²SCAN", "starting_structure": "a guess, made by putting other elements into another crystal's structure, and relaxing or resizing it with learned potentials"}, "values": {"filled_shells": {"Ag 4d": {"electrons_per_atom": 9.9, "centre_eV": -2.83, "lower_mark_eV": -4.0, "upper_mark_eV": -1.1}, "Si 3p": {"electrons_per_atom": 2.2, "centre_eV": null, "lower_mark_eV": null, "upper_mark_eV": -2.9}, "S 3p": {"electrons_per_atom": 4.9, "centre_eV": -2.35, "lower_mark_eV": -5.1, "upper_mark_eV": -0.8}}, "shares_within_0.3_eV_of_the_valence_band_top_percent": {"S 3p": 72, "Ag 4d": 23, "Si 3p": 1, "the rest": 4}, "shares_within_0.3_eV_of_the_conduction_band_bottom_percent": {"S 3p": 10, "Si 3p": 1, "the rest": 89}, "shares_of_the_highest_filled_state_percent": {"S 3p": 74, "Ag 4d": 22, "Si 3p": 1, "the rest": 4}, "shares_of_the_lowest_empty_state_percent": {"S 3p": 6, "the rest": 94}}, "ground_state": {"method": "r²SCAN", "program": "our DFT code", "energy_above_hull_meV_per_atom": 0, "magnetic_order": "none"}, "notes_on_the_results": {"notes": ["Part of Si 3p lies far down, among the s bands, which pull its lower mark down to −12.6 eV, and can pull its centre too, which comes out at −6.90 eV, so neither is given as a value.", "The rest of the states lies in shells that aren't named, such as most elements' outer s, or in no orbital, as between the atoms. At the conduction-band bottom it is so large that the named shells are a poor description. Most metals' empty p shells aren't projected on, so their neighbours' counts and shares take in part of that weight."]}, "run_times": {"this_property": ["Our DFT code, r²SCAN single point with density of states (30 atoms, 48 k-points, 324-point k-mesh for the density of states): 1.9 min on 16 vCPUs (Intel Xeon)."]}}